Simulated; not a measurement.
{"title": "Ordered monolayers of R–PO(OH)₂ (R = 1H,1H,2H,2H-perfluorohexyl) on bare RuAl(110)", "method": "Plane-wave PAW DFT in VASP 6.6.1, at 0 K with no vibrations. rev-vdW-DF2 relaxed the structures, and r²SCAN+rVV10, optB88-vdW and BEEF-vdW are single points on those. The three vdW-DFs use VASP's recommended PAW datasets at 500 eV, and r²SCAN+rVV10 harder ones at 600 eV. The single points have real-space projectors, a dipole correction and on a metal a finer mesh of k-points than the relaxations. Smearing is Gaussian, of 0.15 eV on a metal and otherwise 0.03, and energies are extrapolated to none. At each density, rigid molecules with extended chains were packed from random starts, the learned potential PET-MAD-S with D3 relaxed and varied the best of those, and DFT relaxed the lowest few. The free molecule is the lowest of up to four conformers, with its chain extended. A second search on the potential began from the lowest arrangements of the heads and their protons that it had found with ethyl tails.", "known_errors": "This kind of calculation missed our marks against measured monolayers, each of which was compared at its measured density, or else at the one with the lowest energy per molecule. For 33 layers the change of work function was off by 0.5 to 0.6 eV (69 to 87%, by the functional), mostly too negative, which is about as poor as guessing one value. Only 8 of those were measured from a clean face, and there rev-vdW-DF2 was off by 0.4 eV (56%). The tilts of 22 were off by 23° (109%), mostly too large. The thicknesses of 13 were off by 18%, and the densities of 18 by 19%, both mostly too small. The energies are unchecked. A second, harder search of 55 random layers found a packing over 0.1 eV lower for 3 of them, by up to 0.3 eV (16%). It moved their changes of work function, which depend strongly on the packing, by about 0.14 eV (12%) on average, and by up to 1.6 eV. Finer k-points moved 16 layers' energies by at most 0.02 eV (0.3% on average). The layer is a perfect crystal with at most three molecules in its cell, on a flat face. So small a cell can space the heads unevenly, which overstates a layer's crowding. A real layer has disordered chains, domains and pinholes, and may rebuild the face, as thiolates do on Cu, Ag and Au by binding adatoms. The search started from the stated form of the head, with acidic protons free to move, so another form may be lower. No barrier to forming the layer, or to its falling apart, was calculated. The energies leave out the entropy that a gas loses on binding, and any solvent, so they don't by themselves say which density forms. ", "face": {"name": "bare RuAl(110)", "made": "The slab was cut from the bulk crystal, with 4 atomic layers. The lowest 2 are held at the bulk's places. It keeps the lattice constants of r²SCAN+rVV10, and was relaxed again in each layer's own cell.", "caveat": "In r²SCAN+rVV10 this slab is slightly lower with weak magnetic moments, which may be an artefact of the functional."}, "molecule": {"formula": "C₆H₆F₉O₃P", "smiles": "OP(=O)(O)CCC(F)(F)C(F)(F)C(F)(F)C(F)(F)F", "R": "1H,1H,2H,2H-perfluorohexyl"}, "equation": "R–PO(OH)₂ → RPO₃H* + ½ H₂", "notation": "* marks what is on the face, and a negative energy is downhill from the clean face and the gas. A tilt is from the face's normal, and the thickness runs from the clean face's highest atom to each molecule's highest, both other than H, and is averaged over the cell's molecules. The change of work function is that of the vacuum level over the face, against that under the slab.", "layers": [{"molecules_per_nm²": 3.19, "area_per_molecule_Å²": 31.3, "molecules_in_the_cell": 2, "k_points": "4×8", "energy_of_the_equation_per_molecule_eV": {"rev-vdW-DF2": -2.33, "r²SCAN+rVV10": -2.53, "optB88-vdW": -2.72, "BEEF-vdW": -2.04}, "energy_per_area_in_rev-vdW-DF2_eV_per_nm²": -7.4, "change_of_work_function_eV": {"rev-vdW-DF2": -0.21, "r²SCAN+rVV10": -0.21, "optB88-vdW": -0.17, "BEEF-vdW": -0.08}, "work_function_of_the_clean_slab_eV": {"rev-vdW-DF2": 4.96, "r²SCAN+rVV10": 4.82, "optB88-vdW": 4.92, "BEEF-vdW": 4.91}, "tilt_of_each_tail_degrees": [42, 48], "thickness_Å": 9.8, "gauche_bonds_within_the_cell's_tails": 0, "each_molecule's_bonds_to_the_face_Å": ["O–Ru 2.18, O–Ru 2.24", "O–Al 1.89, O–Al 1.93"], "packings_relaxed_with_the_potential": 236, "DFT's_other_packings_above_it_eV_per_molecule": [0.01, 0.04, 0.04, 0.04]}, {"molecules_per_nm²": 2.66, "area_per_molecule_Å²": 37.6, "molecules_in_the_cell": 1, "k_points": "6×8", "energy_of_the_equation_per_molecule_eV": {"rev-vdW-DF2": -2.21, "r²SCAN+rVV10": -2.29, "optB88-vdW": -2.63, "BEEF-vdW": -2.0}, "energy_per_area_in_rev-vdW-DF2_eV_per_nm²": -5.9, "change_of_work_function_eV": {"rev-vdW-DF2": -0.04, "r²SCAN+rVV10": -0.11, "optB88-vdW": -0.02, "BEEF-vdW": 0.02}, "work_function_of_the_clean_slab_eV": {"rev-vdW-DF2": 4.95, "r²SCAN+rVV10": 4.81, "optB88-vdW": 4.91, "BEEF-vdW": 4.91}, "tilt_of_each_tail_degrees": [57], "thickness_Å": 8.8, "gauche_bonds_within_the_cell's_tails": 0, "each_molecule's_bonds_to_the_face_Å": ["O–Al 1.90, O–Al 1.90"], "packings_relaxed_with_the_potential": 240, "DFT's_other_packings_above_it_eV_per_molecule": [0.03, 0.06, 0.28]}, {"molecules_per_nm²": 2.28, "area_per_molecule_Å²": 43.9, "molecules_in_the_cell": 2, "k_points": "4×5", "energy_of_the_equation_per_molecule_eV": {"rev-vdW-DF2": -2.32, "r²SCAN+rVV10": -2.54, "optB88-vdW": -2.65, "BEEF-vdW": -1.92}, "energy_per_area_in_rev-vdW-DF2_eV_per_nm²": -5.3, "change_of_work_function_eV": {"rev-vdW-DF2": -0.18, "r²SCAN+rVV10": -0.21, "optB88-vdW": -0.16, "BEEF-vdW": -0.09}, "work_function_of_the_clean_slab_eV": {"rev-vdW-DF2": 4.95, "r²SCAN+rVV10": 4.82, "optB88-vdW": 4.93, "BEEF-vdW": 4.92}, "tilt_of_each_tail_degrees": [63, 67], "thickness_Å": 7.7, "gauche_bonds_within_the_cell's_tails": 0, "each_molecule's_bonds_to_the_face_Å": ["O–Al 1.97, O–Ru 2.24, O–Ru 2.46", "O–Al 1.93, O–Al 1.97, O–Ru 2.44, O–Ru 2.52"], "packings_relaxed_with_the_potential": 239, "DFT's_other_packings_above_it_eV_per_molecule": [0.06, 0.08, 0.21, 0.26, 0.31]}], "between_the_densities": {"molecules_per_nm²_with_the_lowest_energy_per_molecule": {"rev-vdW-DF2": 3.19, "r²SCAN+rVV10": 2.28, "optB88-vdW": 3.19, "BEEF-vdW": 3.19}, "one_density_is_within_0.05_eV_of_the_lowest_in_every_method": true, "energy_of_each_added_molecule_eV": {"from 2.28 to 2.66 per nm²": {"rev-vdW-DF2": -1.5, "r²SCAN+rVV10": -0.8, "optB88-vdW": -2.5, "BEEF-vdW": -2.5}, "from 2.66 to 3.19 per nm²": {"rev-vdW-DF2": -2.9, "r²SCAN+rVV10": -3.8, "optB88-vdW": -3.2, "BEEF-vdW": -2.2}}, "note": "An added molecule's energy is a small difference between two layers, which magnifies their errors several times."}, "structure_of_one_layer": {"molecules_per_nm²": 3.19, "cell_Å": [[-8.93, 8.42, 0.0], [-2.977, -4.21, 0.0], [0.0, 0.0, 36.0]], "atoms_Å": ["Ru -2.98 2.10 1.00 held", "Al -4.47 4.21 1.00 held", "Ru -5.95 4.21 3.10 held", "Al -7.44 2.10 3.10 held", "Ru -8.92 2.10 5.21", "Al -7.43 4.22 5.25", "Ru -8.90 4.18 7.39", "Al -7.44 6.35 7.27", "Ru -8.93 6.31 1.00 held", "Al -1.49 0.00 1.00 held", "Ru -2.98 0.00 3.10 held", "Al -4.47 -2.10 3.10 held", "Ru -2.98 2.09 5.23", "Al -4.49 -0.01 5.18", "Ru -5.95 0.00 7.28", "Al -4.49 2.12 7.36", "Ru -2.98 -2.10 1.00 held", "Al -4.47 0.00 1.00 held", "Ru -5.95 0.00 3.10 held", "Al -4.47 2.10 3.10 held", "Ru -5.94 2.12 5.20", "Al -4.47 4.21 5.21", "Ru -5.94 4.24 7.44", "Al -7.41 2.10 7.26", "Ru -8.93 2.10 1.00 held", "Al -10.42 4.21 1.00 held", "Ru 0.00 0.00 3.10 held", "Al -1.49 -2.10 3.10 held", "Ru -2.99 -2.12 5.27", "Al -1.50 -0.02 5.14", "Ru -2.98 0.05 7.21", "Al -4.50 -2.05 7.48", "Ru -5.95 2.10 1.00 held", "Al -7.44 4.21 1.00 held", "Ru -8.93 4.21 3.10 held", "Al -7.44 6.31 3.10 held", "Ru -8.93 6.31 5.22", "Al -10.39 4.20 5.21", "Ru -3.05 -4.21 7.21", "Al -1.45 -2.15 7.38", "O -8.80 4.27 9.63", "P -7.47 3.97 10.34", "O -6.20 4.41 9.60", "O -7.43 2.43 10.75", "C -7.38 4.90 11.89", "C -8.51 4.70 12.91", "C -8.72 5.98 13.69", "F -7.53 6.41 14.26", "F -9.11 6.99 12.82", "C -9.79 5.87 14.81", "F -10.97 5.50 14.20", "F -9.40 4.87 15.66", "C -10.07 7.15 15.65", "F -8.92 7.53 16.29", "F -10.46 8.16 14.81", "C -11.18 7.01 16.74", "F -11.33 8.21 17.35", "F -12.37 6.66 16.20", "F -10.83 6.09 17.67", "H -7.99 1.78 10.25", "H -6.40 4.69 12.34", "H -7.36 5.95 11.54", "H -9.48 4.46 12.43", "H -8.28 3.88 13.61", "O -3.98 -2.80 9.17", "P -2.77 -2.35 10.04", "O -1.73 -1.62 9.17", "O -2.12 -3.59 10.75", "C -3.35 -1.19 11.29", "C -4.58 -1.63 12.09", "C -5.08 -0.43 12.88", "F -4.05 0.08 13.65", "F -5.46 0.57 12.01", "C -6.28 -0.71 13.82", "F -7.33 -1.16 13.05", "F -5.92 -1.71 14.69", "C -6.80 0.50 14.67", "F -5.77 1.00 15.41", "F -7.26 1.47 13.81", "C -7.96 0.19 15.67", "F -8.32 1.35 16.27", "F -9.04 -0.31 15.02", "F -7.58 -0.69 16.61", "H -1.23 -3.88 10.30", "H -2.49 -0.97 11.94", "H -3.58 -0.28 10.70", "H -5.39 -1.97 11.43", "H -4.34 -2.44 12.80"]}, "run_times": ["rev-vdW-DF2 relaxation of a molecule in VASP, with the learned potential PET-MAD-S choosing the steps, 4 runs (25 atoms): 534 to 1,368 s each on 32 vCPUs (AMD EPYC, Intel Xeon).", "single points of a molecule in VASP, in rev-vdW-DF2, optB88-vdW, BEEF-vdW (25 atoms): 725 s on 32 vCPUs (AMD EPYC).", "single points of a molecule in VASP, in r²SCAN+rVV10 (25 atoms): 370 s on 32 vCPUs (AMD EPYC).", "rev-vdW-DF2 relaxation of a molecule in VASP, with the learned potential PET-MAD-S choosing the steps (2 atoms): 160 s on 8 vCPUs (AMD EPYC).", "single points of a molecule in VASP, in rev-vdW-DF2, optB88-vdW, BEEF-vdW (2 atoms): 206 s on 8 vCPUs (AMD EPYC).", "single points of a molecule in VASP, in r²SCAN+rVV10 (2 atoms): 183 s on 8 vCPUs (AMD EPYC).", "search over packings with the learned potential PET-MAD-S and D3, 12 runs (64 to 104 atoms): 276 to 648 s each on 32 vCPUs (AMD EPYC, Intel Xeon).", "rev-vdW-DF2 relaxation in VASP, with the learned potential PET-MAD-S choosing the steps, 14 runs (56 to 104 atoms): 1,352 to 17,591 s each on 32 vCPUs (AMD EPYC, Intel Xeon).", "rev-vdW-DF2 relaxation in VASP, with the learned potential PET-MAD-S choosing the steps, 8 runs (24 to 48 atoms): 554 to 5,645 s each on 16 vCPUs (AMD EPYC, Intel Xeon).", "single points in VASP, in rev-vdW-DF2, optB88-vdW, BEEF-vdW, 5 runs (56 to 104 atoms): 3,608 to 6,847 s each on 32 vCPUs (AMD EPYC, Intel Xeon).", "single points in VASP, in r²SCAN+rVV10, 6 runs (24 to 104 atoms): 1,793 to 9,164 s each on 32 vCPUs (AMD EPYC, Intel Xeon).", "single points in VASP, in rev-vdW-DF2, with spin, 2 runs (88 to 104 atoms): 1,677 to 2,895 s each on 32 vCPUs (AMD EPYC).", "single points in VASP, in rev-vdW-DF2, optB88-vdW, BEEF-vdW, 3 runs (24 to 48 atoms): 1,461 to 4,123 s each on 16 vCPUs (AMD EPYC, Intel Xeon).", "search over packings with the learned potential PET-MAD-S and D3, 6 runs (36 to 48 atoms): 161 to 325 s each on 16 vCPUs (AMD EPYC, Intel Xeon).", "single points in VASP, in rev-vdW-DF2, with spin (48 atoms): 1,071 s on 16 vCPUs (Intel Xeon)."]}